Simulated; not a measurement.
{"material": "Pm-3m YbPd(110) on Fm-3m PbS(110)", "family": "metals on semiconductors and insulators", "design": {"substrate": "PbS", "film": "YbPd", "fit": 1}, "method": "One abrupt interface between two stoichiometric slabs in vacuum, at 0 K, with the film strained to the substrate. Indices are on the axes of each space group's standard setting. Each crystal was relaxed beforehand in r²SCAN+rVV10 in VASP. The learned potential PET-MAD ranked its faces and endings, and with D3 chose the arrangement, and but for magnetic metals and some other magnets set the film's thinning and inner displacements and each slab's far face, which DFT holds as they are. r²SCAN+rVV10 in our DFT code (PAW, 480 eV, dipole correction) relaxed up to 6 Å on each side of the interface, and the same atoms of each slab alone, for up to three pairs of endings. The values are those of the pair with the highest work of separation less the cost of its two cuts, which is the potential's less what the bare slabs gain in DFT. Band edges are those of the unstrained bulk crystals in HSE06, plus any spin–orbit shift, lined up by the atoms' potentials in each slab's middle, and followed to the interface along any field there. The spin–orbit shifts of PbS are HSE06's own, on that build. They're how far the whole zone's edges move, against the mean potential, when the coupling is turned on.", "check_against_measurements": {"summary": "The barriers were compared with published measurements on 249 pairs, whatever face was measured and with a pair's two barriers related by its measured gap, and were 0.45 eV off for electrons and 0.53 for holes (root mean square), with the largest misses on wide gaps. Their differences between two substrates under one metal beat predicting none, though for electrons only narrowly without the gaps of over 5 eV, but those between two metals on one substrate didn't: they were 0.44 eV off against 0.38, though 70% of those measured at 0.2 eV or more had the right sign. The works were compared with those of 62 pairs, mostly from liquid drops on ceramics or glass and then raised by 28% (the median by which the solid metals' calculated surface energies exceed their liquids' measured surface tensions), and were 0.76 J/m² too high on average, most of all on nitrides, SiC and diamond, and their differences were worse than predicting none (1.04 against 0.54 J/m²). The dipole is unchecked. Where two metals' barriers were calculated to differ by 0.65 eV or more, the measured difference was typically a third of that, so a ranking of metals is the calculation's, and may not hold in real contacts. The 25 electron barriers that were calculated at 0.6 eV or less, with 1.5 eV or more for holes, were 0.5 eV too low on average. About a fifth of the library was added after this comparison: most of its magnets, ordered alloys and semimetals, every crystal of over 24 atoms, and those with Pr, Nd or a noble gas. Eleven electron barriers with those metals, seven of them Cr's, were then 0.77 eV off, or 0.43 without Cr on BN, which was 2.2 eV too low. Three more were stopped unfinished.", "properties": {"electron barrier": {"bar": "missed, with an error in a change of substrate of 0.63 eV, against a bar of 0.40 and 1.31 for predicting no change", "least_change_taken_as_resolved": "0.65 eV"}, "hole barrier": {"bar": "missed, with an error in a change of substrate of 0.80 eV, against a bar of 0.40 and 1.71 for predicting no change", "least_change_taken_as_resolved": "0.8 eV"}}, "failed": {"a barrier's change between two metals on one substrate": "an error of 0.44 eV, against a bar of 0.40 and 0.38 for predicting no change", "work of separation": "an error in a change of 1.04 J/m², against a bar of 0.45 and 0.54 for predicting no change"}}, "known_limit": "Against measurements of liquid metals on crystals with a gap, this method's works of separation did worse than predicting no change. They are those of ideal, clean faces, and can be many times the measured ones, above all on diamond, SiC and nitrides. Our DFT code often warns that a k-mesh, which is shifted off Γ, lacks the crystal's symmetry. For 107 bulk crystals with that warning, the HSE06 gaps were within 0.1 eV of VASP's. Its effect on the slabs is untested.", "warnings": ["Nothing tests how far the two crystals would react in time, or whether this interface could be grown. Other faces, endings or oxygen contents can give very different values."], "caution": "Some of these results are doubtful; see the notes after them.", "substrate": {"formula": "PbS", "space_group": "Fm-3m", "lattice_lengths_A": null, "face": "(110)", "cells_in_the_ending": 1, "outer_planes_before_relaxing": "PbS, PbS at 2.1 Å", "on_the_relaxed_bare_face": "each element's outermost atom lies at a depth of 0.0 Å for Pb and 0.1 Å for S", "hse06_gap_eV": 0.3, "r2scan_rvv10_gap_without_spin_orbit_coupling_eV": 0.59, "spin_orbit_coupling_included": true, "bare_ionisation_energy_eV": 4.59, "bare_electron_affinity_eV": 4.29}, "film": {"formula": "YbPd", "space_group": "Pm-3m", "lattice_lengths_A": null, "face": "(110)", "cells_in_the_ending": 1, "outer_planes_before_relaxing": "YbPd, YbPd at 2.4 Å", "on_the_relaxed_bare_face": "each element's outermost atom lies at a depth of 0.0 Å for Yb and 0.3 Å for Pd", "note": "The lattice lengths are the unstrained crystal's, and the bare levels the strained film's.", "bare_work_function_eV": 3.32}, "fit": null, "values": {"electron_barrier_eV": null, "hole_barrier_eV": null, "work_of_separation_J_per_m2": 1.52, "shortest_distance_across_A": 2.54, "interface_dipole_eV": null}, "standard_errors": {"electron_barrier_eV": null, "hole_barrier_eV": null, "interface_dipole_eV": null}, "definitions": {"electron_barrier_eV": "The substrate's conduction edge less the Fermi level.", "hole_barrier_eV": "The Fermi level less the substrate's valence edge.", "work_of_separation_J_per_m2": "The energy to part the interface into two relaxed slabs, with the film still strained.", "shortest_distance_across_A": "The shortest distance between an atom of the substrate and one of the film.", "interface_dipole_eV": "How far joining raises the film's levels against the substrate's, from where a common vacuum level puts them.", "standard_errors": "Rough allowances for tied endings, a field in a slab, charge in r²SCAN's bands or a semimetal's gap on the k-mesh. They aren't statistical, and leave out the method's own error."}, "search": ["the learned potential PET-MAD, with D3's dispersion, relaxed 32 placings, and has a work of separation of 1.41 J/m² for this one", "PbS ends, before relaxing and in one cell of its face, in PbS, PbS at 2.1 Å", "YbPd ends, before relaxing and in one cell of its face, in YbPd, YbPd at 2.4 Å", "the potential has no spin, and was given Ca in place of Yb"], "other_endings": [], "bonding": "shortest distance across 2.54 Å (Pd–S, the film's atom first); contacts within 1.17 times their covalent radii and 0.7 Å of both atoms' shortest: Pd–S 2.0 per nm² at 2.54 Å, Yb–S 8.0 per nm² at 2.73–2.78 Å, Pd–Pb 8.0 per nm² at 2.84–3.21 Å, Yb–Pb 4.0 per nm² at 3.06–3.19 Å", "structure": {"cell_A": [[0.0, 5.944, 0.0], [-8.407, 0.0, 0.0], [0.0, 0.0, 48.0]], "symbols": "Pb S Pb S Pb S Pb S Pb S Pb S Pb S Pb S Pb S Pb S Pb S Pb S Pb S Pb S Pb S Pb S Pb S Pb S Pb S Pb S Pb S Pb S Yb Pd Yb Pd Yb Pd Yb Pd Yb Pd Yb Pd Yb Pd Yb Pd Yb Pd Yb Pd Yb Pd Yb Pd Yb Pd Yb Pd Yb Pd", "substrate_atoms": 44, "positions_from_the_learned_potential_A": [[-4.2, 0.22, 7.23], [-4.21, 2.88, 7.3], [-2.1, 3.02, 9.14], [-2.1, 0.03, 9.08], [-4.2, 0.08, 11.45], [-4.2, 2.87, 11.48], [-2.1, 2.97, 13.47], [-2.1, 0.0, 13.47], [-4.2, 0.0, 15.57], [-4.2, 2.97, 15.57], [-2.1, 2.97, 17.67], [-2.1, 0.0, 17.67], [-4.2, 0.0, 19.78], [-4.2, 2.97, 19.78], [-2.1, 2.97, 21.88], [-2.1, 0.0, 21.88], [-4.16, 0.01, 24.03], [-4.15, 2.97, 24.01], [-2.12, 3.03, 26.24], [-2.15, 5.92, 26.08], [-4.78, 5.67, 28.2], [-4.09, 2.92, 28.58], [-8.41, 0.22, 7.23], [-0.0, 2.88, 7.3], [-6.31, 3.02, 9.14], [-6.3, 0.03, 9.08], [-0.0, 0.08, 11.45], [-8.4, 2.87, 11.48], [-6.3, 2.97, 13.47], [-6.3, 0.0, 13.47], [0.0, 0.0, 15.57], [0.0, 2.97, 15.57], [-6.3, 2.97, 17.67], [-6.3, 0.0, 17.67], [0.0, 0.0, 19.78], [0.0, 2.97, 19.78], [-6.3, 2.97, 21.88], [-6.3, 0.0, 21.88], [-0.15, 0.0, 24.05], [-0.02, 2.99, 24.09], [-6.35, 2.98, 25.97], [-6.35, 5.89, 26.0], [-8.29, 0.44, 28.45], [-8.24, 3.2, 28.18], [-0.88, 4.34, 40.77], [-0.88, 1.36, 40.35], [-7.88, 0.38, 38.08], [-2.28, 5.33, 38.27], [-0.88, 4.34, 35.64], [-0.88, 1.37, 35.64], [-7.86, 0.23, 33.25], [-2.33, 5.44, 32.96], [-0.9, 4.22, 30.55], [-0.49, 1.33, 31.07], [-3.68, 0.38, 40.77], [-3.68, 3.35, 40.35], [-2.28, 2.36, 38.08], [-5.08, 1.37, 38.27], [-3.68, 0.38, 35.64], [-3.68, 3.35, 35.64], [-2.25, 2.48, 33.26], [-5.15, 1.5, 32.97], [-3.34, 1.06, 30.56], [-3.65, 4.06, 30.78], [-6.48, 2.36, 40.77], [-6.48, 5.33, 40.35], [-5.08, 4.34, 38.08], [-7.88, 3.35, 38.27], [-6.48, 2.36, 35.64], [-6.48, 5.33, 35.64], [-5.07, 4.46, 33.16], [-7.78, 3.18, 33.02], [-6.33, 2.85, 30.21], [-6.29, 5.9, 30.65]], "relaxed_positions_A": [[-4.2, 0.22, 7.23], [-4.21, 2.88, 7.3], [-2.1, 3.02, 9.14], [-2.1, 0.03, 9.08], [-4.2, 0.08, 11.45], [-4.2, 2.87, 11.48], [-2.1, 2.97, 13.47], [-2.1, 0.0, 13.47], [-4.2, 0.0, 15.57], [-4.2, 2.97, 15.57], [-2.1, 2.97, 17.67], [-2.1, 0.0, 17.67], [-4.2, 0.0, 19.78], [-4.2, 2.97, 19.78], [-2.1, 2.97, 21.88], [-2.1, 0.0, 21.88], [-4.17, 0.01, 24.03], [-4.15, 2.97, 24.01], [-2.11, 3.04, 26.19], [-2.14, 5.91, 26.04], [-4.77, 5.58, 28.24], [-4.17, 2.76, 28.65], [-8.41, 0.22, 7.23], [-0.0, 2.88, 7.3], [-6.31, 3.02, 9.14], [-6.3, 0.03, 9.08], [-0.0, 0.08, 11.45], [-8.4, 2.87, 11.48], [-6.3, 2.97, 13.47], [-6.3, 0.0, 13.47], [0.0, 0.0, 15.57], [0.0, 2.97, 15.57], [-6.3, 2.97, 17.67], [-6.3, 0.0, 17.67], [0.0, 0.0, 19.78], [0.0, 2.97, 19.78], [-6.3, 2.97, 21.88], [-6.3, 0.0, 21.88], [-0.13, -0.01, 24.05], [-0.02, 2.97, 24.13], [-6.33, 2.97, 26.0], [-6.33, 5.93, 26.0], [-8.31, 0.46, 28.4], [-8.21, 3.24, 28.24], [-0.84, 4.41, 40.67], [-0.85, 1.43, 40.25], [-7.85, 0.45, 37.98], [-2.24, 5.4, 38.17], [-0.84, 4.41, 35.54], [-0.84, 1.44, 35.54], [-7.84, 0.31, 33.17], [-2.31, 5.48, 32.97], [-0.87, 4.27, 30.56], [-0.58, 1.37, 31.0], [-3.65, 0.45, 40.67], [-3.65, 3.42, 40.25], [-2.24, 2.43, 37.98], [-5.05, 1.44, 38.17], [-3.65, 0.45, 35.54], [-3.65, 3.42, 35.54], [-2.23, 2.52, 33.2], [-5.11, 1.52, 33.0], [-3.41, 1.0, 30.62], [-3.62, 4.01, 30.79], [-6.45, 2.43, 40.67], [-6.45, 5.4, 40.25], [-5.05, 4.41, 37.98], [-7.85, 3.42, 38.17], [-6.45, 2.43, 35.54], [-6.45, 5.4, 35.54], [-5.07, 4.48, 33.11], [-7.78, 3.27, 32.99], [-6.37, 2.75, 30.26], [-6.31, 5.8, 30.67]], "largest_force_eV_per_A": 0.031}, "notes_on_the_results": {"warnings": ["Spin–orbit coupling may close or invert PbS's gap, so its edges may be out by a few tenths of an eV.", "The comparison with measurements had no search of the whole zone, and took every spin–orbit shift from r²SCAN, so it doesn't test how the edges of PbS are found here."], "why_null": "Values of electron_barrier_eV, hole_barrier_eV, interface_dipole_eV, lattice_lengths_A and fit that aren't known to be sound are left out."}, "run_times": ["structure search with the learned potential PET-MAD and D3 (74 atoms): 166 s on 16 vCPUs (AMD EPYC).", "r²SCAN+rVV10 potentials and edges of a bulk crystal in our DFT code (2 atoms): 5 s on 16 vCPUs (AMD EPYC).", "HSE06 band edges of a bulk crystal in our DFT code (2 atoms): 8 s on 16 vCPUs (AMD EPYC).", "r²SCAN+rVV10 relaxation of a slab in our DFT code, 2 runs (30 to 74 atoms): 175 to 710 s each on 16 vCPUs (AMD EPYC).", "r²SCAN+rVV10 single point of a slab in our DFT code, 2 runs (30 to 74 atoms): 190 to 973 s each on 16 vCPUs (AMD EPYC).", "r²SCAN+rVV10 relaxation of a slab in our DFT code (44 atoms): 32 s on 16 vCPUs (AMD EPYC).", "r²SCAN+rVV10 single point of a slab in our DFT code (44 atoms): 54 s on 16 vCPUs (AMD EPYC).", "HSE06 band edges of PbS, at listed points and over the zone, in our DFT code (2 atoms): 9 s on 16 vCPUs (AMD EPYC).", "HSE06 band edges of PbS over the zone, without and with spin–orbit coupling, each started from r²SCAN, in our DFT code (2 atoms): 54 s on 16 vCPUs (Intel Xeon)."]}